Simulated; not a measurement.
{"formula": "RaCa4Te5", "space_group": "C2/m", "property": "band gap", "method": {"name": "HSE06, without phonons or spin–orbit coupling, but for the values that name the coupling", "program": "dft", "known_error": "In our tests on 150 semiconductors to which it gave 1 to 4 eV, HSE06 missed the measured gap by 0.3 eV on average, and was up to about 1 eV too narrow in ionic ones."}, "notes": ["HSE06's band edges were sought on its k-mesh, at points where the ground state's bands lie at or near their edges, and where its own levels pointed to a narrower gap. So a place that symmetry doesn't fix is usually taken from those bands, and is only rough.", "The change that spin–orbit coupling makes to the gap is from HSE06 made self-consistent with it.", "In our tests on 16 gaps under 4 eV, HSE06 with the coupling was 0.2 eV narrower than measured on average, and it can be 1 eV narrower in an ionic crystal.", "Coordinates of k are in the reciprocal axes of the conventional cell.", "The remaining notes are on the crystal's structure and ground state.", "Nearly all the compounds of Ra from which the hull is built are copies of like elements' compounds, so a missing competing phase is likelier than usual."], "values": {"band_gap_eV": 2.29, "gap_type": "indirect", "valence_top_at": "Γ", "conduction_bottom_at": "zone-boundary point k = (1, 0, 0)", "least_direct_gap_eV": 2.82, "least_direct_gap_at": "near k = (0.61, 0, −0.2)", "band_gap_with_spin_orbit_eV": 1.99, "least_direct_gap_with_spin_orbit_eV": 2.57}, "structure": {"cell": {"a": 15.311, "b": 4.603, "c": 11.362, "beta": 119.51}, "sites": [["Ra", "2a", 0, 0, 0], ["Ca", "4i", 0.2018, 0, 0.7898], ["Ca", "4i", 0.4049, 0, 0.6006], ["Te", "2c", 0, 0, 0.5], ["Te", "4i", 0.2071, 0, 0.3183], ["Te", "4i", 0.3875, 0, 0.1122]], "relaxed_in": "r²SCAN+rVV10", "starting_structure": "a guess, made by putting other elements into another crystal's structure, with its cell estimated from like compounds, by learned potentials and a fit to DFT's volumes"}, "ground_state": {"method": "r²SCAN+rVV10", "program": "dft", "energy_above_hull_meV_per_atom": 42, "band_gap_eV": 1.9, "band_gap_with_spin_orbit_eV": 1.63, "magnetic_order": "none"}, "run_times": {"this_property": ["HSE06 single point with band energies (10 atoms, 30 k-points, bands at 6 k-points): 26 s on 32 vCPUs (Intel Xeon).", "HSE06 single point with band energies (10 atoms, 16 k-points, bands at 1 k-point): 25 s on 16 vCPUs (Intel Xeon).", "HSE06+SOC single point with band energies (10 atoms, 16 k-points, bands at 1 k-point): 6.8 min on 32 vCPUs (Intel Xeon).", "Together these used 4.0 vCPU-hours."]}}